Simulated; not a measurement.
{"material": "I4/mmm MoSi₂(001) on Pmc2₁ ScAlN₂(010) [wurtzite (10-10)]", "family": "metals on semiconductors and insulators", "design": {"substrate": "ScAlN2", "film": "MoSi2", "fit": 1}, "method": "One abrupt interface between two stoichiometric slabs in vacuum, at 0 K, with the film strained to the substrate. Indices are on the axes of each space group's standard setting. Each crystal was relaxed beforehand in r²SCAN+rVV10 in VASP. The learned potential PET-MAD ranked its faces and endings, and with D3 chose the arrangement, and but for magnetic metals and some other magnets set the film's thinning and inner displacements and each slab's far face, which DFT holds as they are. r²SCAN+rVV10 in our DFT code (PAW, 480 eV, dipole correction) relaxed up to 6 Å on each side of the interface, and the same atoms of each slab alone, for up to three pairs of endings. The values are those of the pair with the highest work of separation less the cost of its two cuts, which is the potential's less what the bare slabs gain in DFT. Band edges are those of the unstrained bulk crystals in HSE06, plus any spin–orbit shift from r²SCAN in VASP, lined up by the atoms' potentials in each slab's middle, and followed to the interface along any field there.", "check_against_measurements": {"summary": "The barriers were compared with published measurements on 249 pairs, whatever face was measured and with a pair's two barriers related by its measured gap, and were 0.45 eV off for electrons and 0.53 for holes (root mean square), with the largest misses on wide gaps. Their differences between two substrates under one metal beat predicting none, though for electrons only narrowly without the gaps of over 5 eV, but those between two metals on one substrate didn't: they were 0.44 eV off against 0.38, though 70% of those measured at 0.2 eV or more had the right sign. The works were compared with those of 62 pairs, mostly from liquid drops on ceramics or glass and then raised by 28% (the median by which the solid metals' calculated surface energies exceed their liquids' measured surface tensions), and were 0.76 J/m² too high on average, most of all on nitrides, SiC and diamond, and their differences were worse than predicting none (1.04 against 0.54 J/m²). The dipole is unchecked. Where two metals' barriers were calculated to differ by 0.65 eV or more, the measured difference was typically a third of that, so a ranking of metals is the calculation's, and may not hold in real contacts. The 25 electron barriers that were calculated at 0.6 eV or less, with 1.5 eV or more for holes, were 0.5 eV too low on average. About a fifth of the library was added after this comparison: most of its magnets, ordered alloys and semimetals, every crystal of over 24 atoms, and those with Pr, Nd or a noble gas. Eleven electron barriers with those metals, seven of them Cr's, were then 0.77 eV off, or 0.43 without Cr on BN, which was 2.2 eV too low. Three more were stopped unfinished.", "properties": {"electron barrier": {"bar": "missed, with an error in a change of substrate of 0.63 eV, against a bar of 0.40 and 1.31 for predicting no change", "least_change_taken_as_resolved": "0.65 eV"}, "hole barrier": {"bar": "missed, with an error in a change of substrate of 0.80 eV, against a bar of 0.40 and 1.71 for predicting no change", "least_change_taken_as_resolved": "0.8 eV"}}, "failed": {"a barrier's change between two metals on one substrate": "an error of 0.44 eV, against a bar of 0.40 and 0.38 for predicting no change", "work of separation": "an error in a change of 1.04 J/m², against a bar of 0.45 and 0.54 for predicting no change"}}, "known_limit": "Against measurements of liquid metals on crystals with a gap, this method's works of separation did worse than predicting no change. They are those of ideal, clean faces, and can be many times the measured ones, above all on diamond, SiC and nitrides.", "warnings": ["Under this face, ScAlN₂'s ordered cell has planes with unlike shares of Sc and Al, where a random alloy's are alike. So its bare levels and the values belong to this ordering and ending, and needn't be the alloy's.", "ScAlN₂ is a small ordered cell, which stands for a crystal whose mixed atoms are usually disordered. Its gap and band edges may differ from a random one's by a few tenths of an eV.", "Nothing tests how far the two crystals would react in time, or whether this interface could be grown. Other faces, endings or oxygen contents can give very different values."], "caution": "Some of these results are doubtful; see the notes after them.", "substrate": {"formula": "ScAlN2", "space_group": "Pmc2_1", "lattice_lengths_A": [3.322, 5.916, 4.934], "face": "(010)", "cells_in_the_ending": 1, "outer_planes_before_relaxing": "ScN, AlN at 1.0 Å, AlN at 2.8 Å", "on_the_relaxed_bare_face": "each element's outermost atom lies at a depth of 0.0 Å for Sc, 0.0 Å for N and 0.9 Å for Al", "hse06_gap_eV": 4.21, "r2scan_rvv10_gap_without_spin_orbit_coupling_eV": 3.37, "spin_orbit_coupling_included": false, "bare_ionisation_energy_eV": 4.51, "bare_electron_affinity_eV": 0.3}, "film": {"formula": "MoSi2", "space_group": "I4/mmm", "lattice_lengths_A": [3.198, 3.198, 7.817], "face": "(001)", "cells_in_the_ending": 1, "outer_planes_before_relaxing": "Si, Mo at 1.3 Å, Si at 2.6 Å", "on_the_relaxed_bare_face": "each element's outermost atom lies at a depth of 0.0 Å for Si and 1.1 Å for Mo", "note": "The lattice lengths are the unstrained crystal's, and the bare levels the strained film's.", "bare_work_function_eV": 4.64}, "fit": "3 cells of MoSi₂(001) on 2 of ScAlN₂(010), with [100] along [100], in 32.8 Å² and 91 atoms; the film is strained by +3.9% and +2.9% in the plane and −0.5% along its normal", "values": {"electron_barrier_eV": 1.23, "hole_barrier_eV": 2.98, "work_of_separation_J_per_m2": 2.28, "shortest_distance_across_A": 1.83, "interface_dipole_eV": 3.1}, "standard_errors": {}, "definitions": {"electron_barrier_eV": "The substrate's conduction edge less the Fermi level.", "hole_barrier_eV": "The Fermi level less the substrate's valence edge.", "work_of_separation_J_per_m2": "The energy to part the interface into two relaxed slabs, with the film still strained.", "shortest_distance_across_A": "The shortest distance between an atom of the substrate and one of the film.", "interface_dipole_eV": "How far joining raises the film's levels against the substrate's, from where a common vacuum level puts them."}, "search": ["the learned potential PET-MAD, with D3's dispersion, relaxed 32 placings, and has a work of separation of 2.60 J/m² for this one", "ScAlN₂ ends, before relaxing and in one cell of its face, in ScN, AlN at 1.0 Å, AlN at 2.8 Å", "MoSi₂ ends, before relaxing and in one cell of its face, in Si, Mo at 1.3 Å, Si at 2.6 Å", "ScAlN₂'s indices are on its ordered cell's axes, and its (010) is the (10-10) face of its parent wurtzite"], "other_endings": [], "bonding": "shortest distance across 1.83 Å (Si–N, the film's atom first); contacts within 1.17 times their covalent radii and 0.7 Å of both atoms' shortest: Si–N 6.1 per nm² at 1.83–1.88 Å, Si–Sc 3.1 per nm² at 2.51 Å", "structure": {"cell_A": [[3.322, 0.0, 0.0], [0.0, 9.868, 0.0], [0.0, 0.0, 48.0]], "symbols": "Sc N Al N N Al N Sc Sc N Al N N Al N Sc Sc N Al N N Al N Sc Sc N Al N N Al N Sc Sc N Al N N Al N Sc Sc N Al N N Al N Sc Sc N Al N N Al N Sc Sc N Al N N Al N Sc Si Mo Si Si Mo Si Si Mo Si Si Mo Si Si Mo Si Si Mo Si Si Mo Si Si Mo Si Si Mo Si", "substrate_atoms": 64, "positions_from_the_learned_potential_A": [[3.32, 9.84, 7.24], [3.32, 2.86, 7.27], [1.65, 2.43, 8.1], [1.65, 0.51, 8.25], [1.66, 2.97, 9.92], [1.66, 4.84, 10.04], [3.32, 0.31, 10.94], [3.32, 2.47, 10.99], [0.0, 0.0, 13.06], [0.0, 2.77, 13.11], [1.66, 2.38, 14.04], [1.66, 0.5, 14.15], [1.66, 2.96, 15.81], [1.66, 4.84, 15.93], [0.0, 0.31, 16.85], [0.0, 2.47, 16.9], [0.0, 0.0, 18.98], [0.0, 2.77, 19.02], [1.66, 2.38, 19.95], [1.66, 0.5, 20.07], [1.66, 2.96, 21.72], [1.66, 4.84, 21.84], [0.0, 0.31, 22.77], [0.0, 2.47, 22.82], [0.0, 9.87, 24.87], [0.0, 2.79, 24.93], [1.66, 2.34, 25.81], [1.66, 0.47, 25.99], [1.66, 2.91, 27.57], [1.66, 4.73, 27.68], [3.32, 0.47, 28.72], [0.0, 2.63, 28.71], [3.32, 4.9, 7.24], [3.32, 7.8, 7.27], [1.65, 7.37, 8.1], [1.65, 5.45, 8.25], [1.66, 7.9, 9.92], [1.66, 9.78, 10.04], [3.32, 5.24, 10.94], [3.32, 7.41, 10.99], [0.0, 4.94, 13.06], [0.0, 7.71, 13.11], [1.66, 7.31, 14.04], [1.66, 5.43, 14.15], [1.66, 7.9, 15.81], [1.66, 9.78, 15.93], [0.0, 5.24, 16.85], [0.0, 7.4, 16.9], [0.0, 4.94, 18.98], [0.0, 7.71, 19.02], [1.66, 7.31, 19.95], [1.66, 5.43, 20.07], [1.66, 7.9, 21.72], [1.66, 9.78, 21.84], [0.0, 5.24, 22.77], [0.0, 7.4, 22.82], [0.0, 4.95, 24.87], [0.0, 7.71, 24.94], [1.66, 7.37, 25.83], [1.66, 5.48, 26.01], [1.66, 7.96, 27.62], [1.66, 9.85, 27.8], [0.0, 5.03, 28.68], [0.01, 7.19, 28.49], [3.32, 7.77, 40.76], [1.65, 9.42, 39.57], [3.31, 7.78, 38.3], [1.65, 6.13, 37.02], [3.31, 7.78, 35.76], [1.65, 9.46, 34.52], [3.31, 7.75, 33.29], [1.65, 9.4, 32.05], [3.31, 7.9, 30.91], [3.32, 4.48, 40.76], [1.65, 6.13, 39.57], [3.31, 4.49, 38.3], [1.65, 2.84, 37.02], [3.31, 4.49, 35.76], [1.65, 6.09, 34.48], [3.31, 4.43, 33.09], [1.65, 6.15, 31.95], [3.31, 4.75, 30.53], [3.32, 1.2, 40.76], [1.65, 2.84, 39.57], [3.31, 1.2, 38.3], [1.65, 9.42, 37.02], [3.31, 1.2, 35.76], [1.65, 2.84, 34.43], [3.31, 1.27, 33.11], [1.65, 2.84, 31.77], [3.31, 0.65, 30.52]], "relaxed_positions_A": [[3.32, 9.84, 7.24], [3.32, 2.86, 7.27], [1.65, 2.43, 8.1], [1.65, 0.51, 8.25], [1.66, 2.97, 9.92], [1.66, 4.84, 10.04], [3.32, 0.31, 10.94], [3.32, 2.47, 10.99], [0.0, 0.0, 13.06], [0.0, 2.77, 13.11], [1.66, 2.38, 14.04], [1.66, 0.5, 14.15], [1.66, 2.96, 15.81], [1.66, 4.84, 15.93], [0.0, 0.31, 16.85], [0.0, 2.47, 16.9], [0.0, 0.0, 18.98], [0.0, 2.77, 19.02], [1.66, 2.38, 19.95], [1.66, 0.5, 20.07], [1.66, 2.96, 21.72], [1.66, 4.84, 21.84], [0.0, 0.31, 22.77], [0.0, 2.47, 22.82], [-0.0, 9.87, 24.89], [-0.0, 2.78, 24.91], [1.66, 2.34, 25.83], [1.66, 0.47, 26.0], [1.66, 2.93, 27.56], [1.66, 4.75, 27.71], [3.32, 0.46, 28.73], [-0.0, 2.63, 28.73], [3.32, 4.9, 7.24], [3.32, 7.8, 7.27], [1.65, 7.37, 8.1], [1.65, 5.45, 8.25], [1.66, 7.9, 9.92], [1.66, 9.78, 10.04], [3.32, 5.24, 10.94], [3.32, 7.41, 10.99], [0.0, 4.94, 13.06], [0.0, 7.71, 13.11], [1.66, 7.31, 14.04], [1.66, 5.43, 14.15], [1.66, 7.9, 15.81], [1.66, 9.78, 15.93], [0.0, 5.24, 16.85], [0.0, 7.4, 16.9], [0.0, 4.94, 18.98], [0.0, 7.71, 19.02], [1.66, 7.31, 19.95], [1.66, 5.43, 20.07], [1.66, 7.9, 21.72], [1.66, 9.78, 21.84], [0.0, 5.24, 22.77], [0.0, 7.4, 22.82], [-0.0, 4.94, 24.89], [-0.0, 7.71, 24.92], [1.66, 7.35, 25.85], [1.66, 5.47, 26.0], [1.66, 7.95, 27.62], [1.66, 9.84, 27.83], [-0.0, 5.06, 28.69], [-0.0, 7.24, 28.57], [3.32, 7.78, 40.79], [1.66, 9.42, 39.6], [3.32, 7.78, 38.33], [1.65, 6.13, 37.06], [3.31, 7.78, 35.79], [1.65, 9.46, 34.55], [3.32, 7.75, 33.33], [1.65, 9.42, 32.07], [3.31, 7.87, 31.0], [3.32, 4.49, 40.79], [1.66, 6.13, 39.6], [3.32, 4.49, 38.33], [1.65, 2.84, 37.06], [3.31, 4.49, 35.79], [1.65, 6.09, 34.51], [3.31, 4.43, 33.11], [1.65, 6.14, 31.96], [3.32, 4.71, 30.54], [3.32, 1.2, 40.79], [1.66, 2.84, 39.6], [3.32, 1.2, 38.33], [1.65, 9.42, 37.06], [3.31, 1.2, 35.79], [1.65, 2.85, 34.47], [3.31, 1.3, 33.13], [1.65, 2.83, 31.67], [3.32, 0.69, 30.55]], "largest_force_eV_per_A": 0.079}, "notes_on_the_results": {"warnings": ["The slab of ScAlN₂ carries a field, by which its levels are put 0.19 eV lower at the interface than in its middle. The values are less sure for that."]}, "run_times": ["structure search with the learned potential PET-MAD and D3 (91 atoms): 150 s on 16 vCPUs (AMD EPYC).", "r²SCAN+rVV10 potentials and edges of a bulk crystal in our DFT code (8 atoms): 4 s on 16 vCPUs (AMD EPYC).", "HSE06 band edges of a bulk crystal in our DFT code (8 atoms): 5 s on 16 vCPUs (AMD EPYC).", "r²SCAN+rVV10 relaxation of a slab in our DFT code, 3 runs (27 to 91 atoms): 36 to 128 s each on 16 vCPUs (AMD EPYC, Intel Xeon).", "r²SCAN+rVV10 single point of a slab in our DFT code, 3 runs (27 to 91 atoms): 14 to 172 s each on 16 vCPUs (AMD EPYC, Intel Xeon)."]}